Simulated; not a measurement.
{"series": "Pairs of Li on a site of Ga with a defect on a site of O in β-Ga2O3, at the charge +2", "what_changes": "the partner", "about": "These values are gathered from the members' own records, and the series may have further members that aren't given here. A pair of members is compared in the methods that have both. The methods disagree on it if two put it in opposite orders, each by more than any stated margin, and it's otherwise too close to tell if one is within that margin. Signs are counted likewise. A percentage is null where the mean size is within the margin. Agreement between methods doesn't show that they're right.", "quantities": [{"quantity": "the relaxation volume with the Fermi level tied to the conduction band's edge, in Å³", "methods_and_checks": ["Plane-wave PAW DFT, from supercells' stresses, with each method on its own lattice. Against measurements, and as a share of their mean size, HSE06 missed the volumes of 12 dopants in Si, Ge, GaAs and diamond by 20% on average, the pressure shifts of 16 levels in Si, Ge, GaAs and InP by 19%, and the traceless dipoles of 6 defects in Si and diamond by 26%, with every clear sign right. Most of those levels' shifts are largely the band's own. No other host was checked, and so no oxide or nitride."], "members": [{"member": "C on a site of O", "HSE06": 25.2, "DD-r²SCAN": 23.8, "r²SCAN": 23.6}, {"member": "N on a site of O", "HSE06": 19.3, "DD-r²SCAN": 18.2, "r²SCAN": 18.2}, {"member": "S on a site of O", "HSE06": 27.8, "DD-r²SCAN": 26.5, "r²SCAN": 26.4}, {"member": "a vacancy of O", "HSE06": 20.2, "DD-r²SCAN": 19.1, "r²SCAN": 18.7}], "agreement": {"margin": 0.7, "all methods": {"on_each_member's_sign": {"agree": 4, "disagree": 0}, "on_each_pair's_order": {"agree": 5, "disagree": 0, "too_close_to_tell": 1}}, "DD-r²SCAN against HSE06": {"on_each_member's_sign": {"agree": 4, "disagree": 0}, "on_each_pair's_order": {"agree": 6, "disagree": 0}, "mean_difference": -1.22, "mean_absolute_difference_as_percent_of_the_mean_size": 5.3, "mean_absolute_difference_in_changes_between_members_as_percent_of_their_mean_size": 3.6}, "r²SCAN against HSE06": {"on_each_member's_sign": {"agree": 4, "disagree": 0}, "on_each_pair's_order": {"agree": 5, "disagree": 0, "too_close_to_tell": 1}, "mean_difference": -1.4, "mean_absolute_difference_as_percent_of_the_mean_size": 6.1, "mean_absolute_difference_in_changes_between_members_as_percent_of_their_mean_size": 5.2}}}]}